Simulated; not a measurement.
{"formula": "Pa2S3", "space_group": "Pnma", "property": "orbital make-up of the electronic states", "method": {"name": "r²SCAN, with Löwdin's projections of the states", "program": "our DFT code", "known_error": "In our tests on 61 crystals, our DFT code and VASP agreed within 0.05 eV on a centre and 1 point on a share nine times in ten, but another choice of orbitals often changes a share by 10 to 60% of itself, and typically moves a centre by 0.1 eV, or by 0.3 for an early metal's d and 0.7 for a metal's p."}, "notes": ["Our DFT code projects the states on free atoms' orbitals, made orthogonal by Löwdin's method, and our own script averages over energy, so counts and shares are approximate.", "A shell's centre is the mean energy of the middle 80% of its filled states, over all its element's atoms, and its marks are the means around their 10% and 90% points. Its count includes its share of the bonds, so a formally empty shell has one too.", "Energies are from the Fermi level, and states are counted down to −12 eV, or −17 for Pa 6d and S 3p. A shell may have gaps between its marks, so its centre is a mean and needn't be a level. Weight in a distant band can pull a mark far out, and the centre too.", "In reality the 5f states of Pa are much changed by spin–orbit coupling and by correlation, which are left out, so their figures are only a rough guide.", "Densities of states are of both spins, and are converged to about 5%, except beside narrow peaks and in dips. Those at the Fermi level are averaged over about 0.1 eV, so beside a steep edge they take in its tail.", "The rest of the states lies in shells that aren't named, such as most elements' outer s, or in no orbital, as between the atoms. Most metals' empty p shells aren't projected on, so their neighbours' counts and shares take in part of that weight.", "The d shell of Pa is wide enough to take in part of the neighbours' states, so its weight in the filled states and at the Fermi level can be too high.", "The remaining notes are on the crystal's structure and ground state.", "Few compounds of Pa have been made, so a missing competing phase is likelier than usual.", "A partly filled 5f shell has several states in r²SCAN, and a calculation can end in one that is up to 0.1 eV per atom above the lowest, with another gap and another ranking of the magnetic orders.", "r²SCAN puts the filled 5f levels of protactinium too high and the empty ones too low, which can close a gap.", "r²SCAN can give a metal moments that are too large, or that the real one lacks, and can choose the wrong order."], "caution": "The crystal's structure or ground state is in some doubt; see the notes after the results.", "values": {"filled_shells": {"Pa 6d": {"electrons_per_atom": 2.6, "centre_eV": null, "lower_mark_eV": null, "upper_mark_eV": -0.7}, "Pa 5f": {"electrons_per_atom": 1.8, "centre_eV": -1.3, "lower_mark_eV": -4.6, "upper_mark_eV": -0.1}, "S 3p": {"electrons_per_atom": 4.3, "centre_eV": -4.67, "lower_mark_eV": -6.3, "upper_mark_eV": -3.3}}, "states_at_the_fermi_level_per_eV_per_atom": 0.52, "mean_states_per_eV_per_atom_in_ranges_from_the_fermi_level": {"−1.5 to 0 eV": 0.51, "−0.3 to 0 eV": 0.85, "0 to 0.3 eV": 1.1, "0 to 1.5 eV": 2.5}, "shares_at_the_fermi_level_percent": {"Pa 5f": 73, "Pa 6d": 21, "S 3p": 3, "the rest": 4}, "states_at_the_fermi_level_per_eV_per_atom_of_its_element": {"Pa 6d": 0.27, "Pa 5f": 0.95, "S 3p": 0.024}}, "structure": {"cell": {"a": 10.697, "b": 3.787, "c": 10.656}, "sites": [["Pa", "4c", 0.0159, 0.25, 0.1838], ["Pa", "4c", 0.1966, 0.25, 0.5094], ["S", "4c", 0.1229, 0.25, 0.9453], ["S", "4c", 0.2773, 0.25, 0.2074], ["S", "4c", 0.4493, 0.25, 0.8753]], "relaxed_in": "r²SCAN", "starting_structure": "a guess, made by putting other elements into another crystal's structure, and relaxing or resizing it with learned potentials"}, "ground_state": {"method": "r²SCAN", "program": "our DFT code", "energy_above_hull_meV_per_atom": 0, "magnetic_order": "antiferromagnetic"}, "notes_on_the_results": {"notes": ["Part of Pa 6d lies far down, among the s bands, which pull its lower mark down to −13.4 eV, and can pull its centre too, which comes out at −5.20 eV, so neither is given as a value.", "Within 1.5 eV of the Fermi level the density of states, per eV and atom and averaged over about 0.1 eV, is highest (4.12) at +1.30 eV. Within 1.5 eV of the Fermi level it is lowest (0.11) at the lower end of that range.", "The remaining notes are on the crystal's structure and ground state.", "The ground state's moments on protactinium are the spins alone, without the orbital moments that spin–orbit coupling brings. The real moments on protactinium, and their order, may be quite different, or they may vanish.", "Spin–orbit coupling takes the ground state's density of states at the Fermi level from 0.52 to 0.87 per eV per atom. So large a change may come from a sharp peak, and is then unreliable."]}, "run_times": {"this_property": ["Our DFT code, r²SCAN single point with density of states (20 atoms, 144 k-points, 714-point k-mesh for the density of states, spin-polarised): 9.1 min on 16 vCPUs (Intel Xeon)."]}}